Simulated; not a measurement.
{"property": "segregation of a dopant, solute or vacancy to a planar fault", "host": "WSi2", "host_structure": "C11b", "fault": "stacking fault on (1 1 0), with a shift of 1/4[1 -1 1]", "guest": "Mo on a site of W", "series": ["Guests on sites of W at the stacking fault on (1 1 0), with a shift of 1/4[1 -1 1] in C11b WSi2"], "definition": "A segregation energy is that of the cell with the guest at a site, less that with it at the reference, 12.5 Å from the fault's middle. A negative one means that the fault binds the guest.", "method": "r²SCAN, with plane waves and PAW, in a fixed periodic cell of 132 sites, in which the faults lie 25 Å apart and the guest 9.0 Å from its images. The learned potential PET-MAD, which knows no charge, relaxed 15 starts, with the guest or its neighbours pushed off each site. r²SCAN relaxed every atom, from each ideal site, keeping each start's symmetry. The plane waves faded out smoothly about a cutoff of 450 eV, with Gaussian smearing of 0.2 eV, and energies are taken to zero width. It was relaxed on 3×3×1 k-points, and its energy is on 8×8×2. The DFT code's search for lower electronic states ran on each final structure, on the coarser mesh, and included magnetic ones. PBEsol and RPBE repeated the main sites as single points on r²SCAN's structures, at 330 and 330 eV. The structures were scaled by 0.999 for PBEsol and 1.011 for RPBE, which brings the pure host to that functional's own volume. There is no spin–orbit coupling, and no vibration or temperature. Neighbours are listed out to 3.15 Å, or to 1.22 times the nearest one's distance if that is more.", "known_errors": "These segregation energies haven't been checked against measurements. Wider or longer cells, or denser k-meshes, moved the energies of ten substitutional solutes in nonmagnetic elemental metals by 0.005 eV (5%) on average, and at most by 0.02. Larger cells weren't tried in compounds. A search with three times the starts and no symmetry changed one of 13 cases drawn at random, none of them an interstitial, by over 0.01 eV. That was Ni in TiN, by 0.06, which can leave its site in several directions. A metal's expansion is an estimate, corrected by the finer mesh's stress and a guessed stiffness, and can differ by 0.05 Å from its relaxed structure's.", "segregation_energy_on_the_site_nearest_the_fault's_middle_eV": {"r2SCAN": -0.067, "PBEsol": -0.065, "RPBE": -0.066}, "agreement": "The methods agree on the sign. They span 0.002, or 3% of their mean size.", "sites": [{"height_ang": -1.12, "segregation_energy_eV": {"r2SCAN": -0.067, "PBEsol": -0.065, "RPBE": -0.066}, "r2SCAN": {"without_the_guest": {"neighbours_ang": "4 Si at 2.591, 2 Si at 2.602, 2 Si at 2.608, 2 Si at 2.636", "bader_charge_e": 0.06}, "neighbours_ang": "4 Si at 2.587, 2 Si at 2.598, 2 Si at 2.607, 2 Si at 2.635", "move_off_the_site_ang": 0.0, "bader_charge_e": 0.15, "segregation_on_the_coarser_mesh_eV": -0.068}}, {"height_ang": -3.37, "segregation_energy_eV": {"r2SCAN": -0.038, "PBEsol": -0.033, "RPBE": -0.033}, "r2SCAN": {"without_the_guest": {"neighbours_ang": "8 Si at 2.611, 2 Si at 2.616", "bader_charge_e": 0.1}, "neighbours_ang": "4 Si at 2.606, 6 Si at 2.612", "move_off_the_site_ang": 0.0, "bader_charge_e": 0.19, "segregation_on_the_coarser_mesh_eV": -0.038}}, {"height_ang": -5.64, "segregation_energy_eV": {"r2SCAN": 0.0}, "r2SCAN": {"without_the_guest": {"neighbours_ang": "2 Si at 2.604, 4 Si at 2.609, 4 Si at 2.617", "bader_charge_e": 0.08}, "neighbours_ang": "2 Si at 2.601, 4 Si at 2.606, 3 Si at 2.614, 1 Si at 2.617", "move_off_the_site_ang": 0.0, "bader_charge_e": 0.18, "segregation_on_the_coarser_mesh_eV": 0.0}}, {"height_ang": -10.19, "segregation_energy_eV": {"r2SCAN": 0.0}, "r2SCAN": {"without_the_guest": {"neighbours_ang": "8 Si at 2.611, 2 Si at 2.613", "bader_charge_e": 0.08}, "neighbours_ang": "8 Si at 2.607, 2 Si at 2.613", "move_off_the_site_ang": 0.0, "bader_charge_e": 0.18, "segregation_on_the_coarser_mesh_eV": 0.001}}, {"height_ang": 12.46, "role": "the reference", "stands_at_eV": 0.0, "r2SCAN": {"without_the_guest": {"neighbours_ang": "10 Si at 2.611", "bader_charge_e": 0.08}, "neighbours_ang": "8 Si at 2.607, 2 Si at 2.613", "move_off_the_site_ang": 0.0, "bader_charge_e": 0.18}}], "relaxation_volume_at_the_reference_from_the_cell's_pressure_r2SCAN_ang3": -0.2, "clean_fault_r2SCAN": {"energy_mJ_per_m2": 518, "expansion_along_the_normal_ang": -0.06, "volume_for_each_site_ang3": 13.38}, "perfect_crystal_r2SCAN": {"space_group": "I4/mmm (139)", "unstrained_cell_to_which_the_indices_refer": {"a_ang": 3.211, "b_ang": 3.211, "c_ang": 7.804, "alpha": 90.0, "beta": 90.0, "gamma": 90.0}, "bulk_modulus_at_fixed_shape_and_sites_GPa": 237}, "structures_r2SCAN": {"about": "The atoms are those nearest the guest, in Å from it, with z along the fault's normal.", "cell_ang": [[9.029, 0.0, 0.0], [4.46, 7.85, 0.0], [-2.257, 0.0, 24.918]], "at_a_height_of_-1.12_ang": ["Mo 0.000 0.000 0.000", "Si 0.024 -1.312 2.227", "Si -0.025 1.313 2.227", "Si -2.229 -1.316 0.005", "Si 2.228 1.316 0.005", "Si 1.110 0.648 -2.257", "Si -1.111 -0.649 -2.257", "Si -0.001 2.607 0.001", "Si 0.000 -2.607 0.000", "Si 2.282 -1.316 0.003", "Si -2.283 1.316 0.002", "W 2.256 0.001 2.233", "W -2.258 -0.001 2.234", "W -1.143 1.962 -2.253", "W 1.141 -1.964 -2.253", "Si 2.257 -2.607 2.229", "Si 2.255 2.610 2.230", "Si -2.257 -2.609 2.229", "Si -2.258 2.608 2.229", "Si 1.118 3.274 -2.261", "Si -1.118 -3.275 -2.261", "Si -3.401 0.649 -2.260", "Si 3.401 -0.650 -2.260", "W 3.370 1.961 -2.253", "W -3.372 -1.962 -2.253", "W -2.230 -3.925 -0.002", "W 0.026 -3.923 2.233", "W -0.028 3.924 2.233", "W 4.515 0.000 -0.002", "W 0.000 0.000 -4.526"], "at_the_reference": ["Mo 0.000 0.000 0.000", "Si -1.113 -0.648 2.267", "Si -1.113 -0.647 -2.267", "Si 1.113 0.647 2.267", "Si 1.113 0.648 -2.267", "Si -0.028 2.608 0.000", "Si -2.253 1.313 0.000", "Si 2.253 -1.313 0.000", "Si 0.028 -2.608 0.000", "Si -2.259 -1.314 0.000", "Si 2.259 1.314 0.000", "W -1.141 1.961 2.270", "W -1.142 1.962 -2.270", "W 1.142 -1.962 2.270", "W 1.141 -1.961 -2.270", "Si -3.400 0.647 2.269", "Si 1.117 3.276 2.269", "Si -3.400 0.648 -2.269", "Si 1.117 3.276 -2.269", "Si -1.117 -3.276 2.269", "Si 3.400 -0.648 2.269", "Si -1.117 -3.276 -2.269", "Si 3.400 -0.647 -2.269", "W -3.372 -1.963 2.270", "W -3.372 -1.962 -2.270", "W 2.230 3.925 0.000", "W 3.372 1.962 2.270", "W 3.372 1.963 -2.270", "W 4.514 0.000 0.000", "W -2.284 3.925 0.000"]}, "run_times": ["r²SCAN relaxation of the perfect crystal, in the DFT code (3 atoms): 45 s on 8 vCPUs (AMD EPYC).", "a search of a boundary's structures on the learned potential PET-MAD (33 atoms): 40 s on 16 vCPUs (Intel Xeon).", "r²SCAN relaxation of a fault, with single points of it and of the perfect crystal, in the DFT code (33 atoms): 418 s on 16 vCPUs (AMD EPYC).", "a search of a guest's sites and forms on the learned potential PET-MAD (132 atoms): 39 s on 16 vCPUs (AMD EPYC).", "r²SCAN runs of the wide cell without a guest, in the DFT code, 2 runs (132 atoms): 157 to 252 s each on 16 vCPUs (AMD EPYC).", "r²SCAN relaxation and single point of a guest at one site, in the DFT code, 5 runs (132 atoms): 748 to 2,500 s each on 16 vCPUs (Intel Xeon, Intel Xeon 6975P-C).", "PBEsol search for the perfect crystal's volume, in the DFT code (3 atoms): 11 s on 8 vCPUs (AMD EPYC).", "PBEsol single points on r²SCAN's structures, in the DFT code, 3 runs (132 atoms): 200 to 643 s each on 16 vCPUs (AMD EPYC, Intel Xeon).", "RPBE search for the perfect crystal's volume, in the DFT code (3 atoms): 21 s on 8 vCPUs (AMD EPYC).", "RPBE single points on r²SCAN's structures, in the DFT code, 3 runs (132 atoms): 204 to 364 s each on 16 vCPUs (AMD EPYC, Intel Xeon)."]}